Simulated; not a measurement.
{"formula": "YCu4In8", "space_group": "I4/mmm", "property": "plasma frequency and Fermi velocity", "method": {"name": "r²SCAN", "program": "The DFT code and BoltzTraP2 26.3.1", "known_error": "In our tests on 28 metals, its plasma frequencies missed the measured ones by 13% in the median and were mostly too high, most of all in the magnets Fe and FeSn, at 1.7 and 2.6 times the measured."}, "notes": ["BoltzTraP2 interpolated the bands from 4001 irreducible k-points. The sums over the Fermi surface are at 300 K, without spin–orbit coupling. The plasma frequency is Drude's, unscreened. All electrons are taken to have one mean free path λ, which isn't calculated. Correlations that make electrons heavier are left out."], "structure": {"cell": {"a": 9.55, "c": 5.66}, "sites": [["Y", "2a", 0, 0, 0], ["Cu", "8f", 0.25, 0.25, 0.25], ["In", "8i", 0.3365, 0, 0], ["In", "8j", 0.2819, 0.5, 0]], "relaxed_in": "r²SCAN", "starting_structure": "a guess, made by putting other elements into another crystal's structure, and relaxing or resizing it with learned potentials"}, "values": {"plasma_frequency_eV": 5.06, "rms_fermi_velocity_1e5_m_per_s": 7.96, "resistivity_times_mean_free_path_1e-16_ohm_m2": 16.0, "lowest_plasma_frequency_eV": 5.03, "highest_plasma_frequency_eV": 5.07, "resistivity_times_mean_free_path_along_best_axis_1e-16_ohm_m2": 15.8, "resistivity_times_mean_free_path_along_worst_axis_1e-16_ohm_m2": 16.2}, "ground_state": {"method": "r²SCAN", "program": "dft", "energy_above_hull_meV_per_atom": 121, "magnetic_order": "none"}, "notes_on_the_results": {"notes": ["The plasma frequency is 5.07 eV in the ab plane and 5.03 along c, with a root mean square of 5.06. On their own k-mesh, these sums have 0.31 states per eV and atom at the Fermi level.", "The resistivity times λ is 16.2 × 10⁻¹⁶ Ω m² in the ab plane and 15.8 along c, with a harmonic mean of 16.0."]}, "run_times": {"this_property": ["r²SCAN single point with band energies (13 atoms, 160 k-points, bands at 42 k-points): 38 s on 4 vCPUs (Intel Xeon).", "r²SCAN single point with band energies, 14 runs (13 atoms, 160 k-points): from 22 s (bands at 94 k-points) to 94 s (bands at 1,001 k-points) on 16 vCPUs (Intel Xeon), summing to 11 min.", "BoltzTraP2, band interpolation and Boltzmann transport, 5 runs (13 atoms): from 6 s (8 bands, 42 irreducible k-points) to 33 s (9 bands, 1,503 irreducible k-points) on 4 vCPUs (AMD EPYC), summing to 73 s.", "BoltzTraP2, band interpolation and Boltzmann transport (13 atoms, 9 bands, 4,001 irreducible k-points): 75 s on 32 vCPUs (Intel Xeon).", "Together these used 3.7 vCPU-hours."]}}